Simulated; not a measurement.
{"material": "P4mm BaTiO₃(100) on P-43m Cu₃VSe₄(100)", "family": "junctions of semiconductors and insulators", "design": {"substrate": "Cu3VSe4", "film": "BaTiO3", "fit": 1}, "method": "One abrupt interface between two stoichiometric slabs in vacuum, at 0 K, with the film strained to the substrate. The bulk runs that line the slabs up are on that build too, but HSE06's edges are from an earlier one, and keep the places that they have there against the middle of r²SCAN+rVV10's gap. Indices are on the axes of each space group's standard setting. Each crystal was relaxed beforehand in r²SCAN+rVV10 in VASP. The learned potential PET-MAD ranked its faces and endings, and with D3 chose the arrangement, and but for magnetic metals and some other magnets set the film's thinning and inner displacements and each slab's far face, which DFT at first holds as they are. On earlier builds of our DFT code (PAW, 480 eV, dipole correction), r²SCAN+rVV10 first relaxed up to 6 Å on each side of the interface, and the same atoms of each slab alone, for up to three pairs of endings. The reported pair is the one that then had the highest work of separation less the cost of its two cuts, which is the potential's less what the bare slabs gain in DFT. Our DFT code's own optimiser moved every atom of the film, in the joined cell and alone, and the substrate's outer layers in the joined cell. The bare substrate stayed as it was. Band edges are those of the unstrained bulk crystals in HSE06, plus any spin–orbit shift, lined up by the atoms' potentials in each slab's middle, and followed to the interface along any field there. The spin–orbit shifts of Cu₃VSe₄ and BaTiO₃ are from r²SCAN in VASP.", "check_against_measurements": {"summary": "The valence offsets were compared with published measurements on 103 pairs, whatever face was measured, and the conduction offsets on 40, many of them derived from measured gaps. They were 0.91 and 0.93 eV off (root mean square). Half of the valence offsets were within 0.38 eV, but 19 missed by over 1 eV, and the worst by 3.9 eV. Sorted afterwards, those with a face that is said to be made neutral by a partly filled plane, or with a warning of a field, did no better than predicting no change, and those with a gap of over 6 eV were about 1.2 eV off. The work and the dipole are unchecked. About a fifth of the library was added after this comparison: most of its magnets, ordered alloys and semimetals, every crystal of over 24 atoms, and those with Pr, Nd or a noble gas.", "properties": {"valence offset": {"bar": "missed, with a mean error in a change of 0.92 eV, against a bar of 0.35 and 1.76 for predicting no change", "least_change_taken_as_resolved": "0.95 eV"}, "conduction offset": {"bar": "missed, with a mean error in a change of 0.70 eV, against a bar of 0.35 and 1.42 for predicting no change", "least_change_taken_as_resolved": "0.95 eV"}}}, "warnings": ["Nothing tests how far the two crystals would react in time, or whether this interface could be grown. Other faces, endings or oxygen contents can give very different values."], "caution": "Some of these results are doubtful; see the notes after them.", "substrate": {"formula": "Cu3VSe4", "space_group": "P-43m", "lattice_lengths_A": [5.546, 5.546, 5.546], "face": "(100)", "cells_in_the_ending": 2, "outer_planes_before_relaxing": "Cu, Se₄ at 1.4 Å, Cu₄V₂ at 2.8 Å", "on_the_relaxed_bare_face": "each element's outermost atom lies at a depth of 0.0 Å for Cu, 1.1 Å for Se and 2.4 Å for V", "hse06_gap_eV": 1.7, "r2scan_rvv10_gap_without_spin_orbit_coupling_eV": 0.99, "spin_orbit_coupling_included": true, "bare_ionisation_energy_eV": null, "bare_electron_affinity_eV": null}, "film": {"formula": "BaTiO3", "space_group": "P4mm", "lattice_lengths_A": [3.976, 3.976, 4.038], "face": "(100)", "cells_in_the_ending": 1, "outer_planes_before_relaxing": "TiO₂, BaO at 2.0 Å", "on_the_relaxed_bare_face": "each element's outermost atom lies at a depth of 0.0 Å for O, 0.1 Å for Ti and 2.0 Å for Ba", "note": "The lattice lengths are the unstrained crystal's, and the bare levels the strained film's.", "hse06_gap_eV": 3.28, "r2scan_rvv10_gap_without_spin_orbit_coupling_eV": 2.21, "spin_orbit_coupling_included": true, "bare_ionisation_energy_eV": 7.46, "bare_electron_affinity_eV": 4.17}, "fit": "4 cells of BaTiO₃(100) on 2 of Cu₃VSe₄(100), with [010] along [011], in 61.5 Å² and 164 atoms; the film is strained by −1.4% and −2.9% in the plane, and started at +3.4% along its normal", "values": {"valence_offset_eV": -1.62, "conduction_offset_eV": -0.03, "work_of_separation_J_per_m2": null, "shortest_distance_across_A": 1.84, "interface_dipole_eV": null, "alignment": "between types I and II, as the two conduction edges are nearly level"}, "standard_errors": {}, "definitions": {"valence_offset_eV": "The film's valence edge less the substrate's.", "conduction_offset_eV": "The film's conduction edge less the substrate's.", "work_of_separation_J_per_m2": "The energy to part the interface into two relaxed slabs, with the film still strained.", "shortest_distance_across_A": "The shortest distance between an atom of the substrate and one of the film.", "interface_dipole_eV": "How far joining raises the film's levels against the substrate's, from where a common vacuum level puts them."}, "search": ["Cu₃VSe₄(100) is made neutral by a partly filled outer plane, and ends, before relaxing and in 2 cells of its face, in Cu, Se₄ at 1.4 Å, Cu₄V₂ at 2.8 Å", "BaTiO₃ ends, before relaxing and in one cell of its face, in TiO₂, BaO at 2.0 Å"], "other_endings": null, "bonding": "shortest distance across 1.84 Å (O–Cu, the film's atom first); contacts within 1.17 times their covalent radii and 0.7 Å of both atoms' shortest: O–Cu 1.6 per nm² at 1.84 Å, Ti–Se 6.5 per nm² at 2.90–3.13 Å", "structure": {"cell_A": [[5.546, 5.546, 0.0], [-5.546, 5.546, 0.0], [0.0, 0.0, 56.0]], "symbols": "Cu Se Se Se Se Cu Cu V Cu Cu V Se Se Se Se Cu Cu Se Se Se Se Cu Cu V Cu Cu V Se Se Se Se Cu Cu Se Se Se Se Cu Cu V Cu Cu V Se Se Se Se Cu Cu Se Se Se Se Cu Cu V Cu Cu V Se Se Se Se Cu Ba O Ti O O Ba O Ti O O Ba O Ti O O Ba O Ti O O Ba O Ti O O Ba O Ti O O Ba O Ti O O Ba O Ti O O Ba O Ti O O Ba O Ti O O Ba O Ti O O Ba O Ti O O Ba O Ti O O Ba O Ti O O Ba O Ti O O Ba O Ti O O Ba O Ti O O Ba O Ti O O Ba O Ti O O Ba O Ti O O", "substrate_atoms": 64, "positions_from_the_learned_potential_A": [[2.76, 2.77, 7.17], [-1.39, 9.7, 8.32], [1.38, 1.38, 8.32], [-1.47, 4.08, 8.27], [1.46, 7.0, 8.26], [0.02, 8.27, 9.66], [2.73, 5.56, 9.66], [-2.78, 8.31, 9.72], [-0.02, 2.81, 9.66], [-2.74, 5.52, 9.65], [2.77, 8.31, 9.63], [1.41, 4.13, 11.03], [-1.42, 6.96, 11.03], [1.41, 9.67, 11.01], [4.13, 6.96, 11.01], [2.77, 2.77, 12.44], [-2.77, 2.77, 12.44], [4.13, 4.13, 13.85], [-4.13, 6.96, 13.85], [-1.42, 4.13, 13.85], [1.42, 6.96, 13.85], [-0.0, 8.32, 15.21], [2.77, 5.55, 15.21], [2.77, 2.77, 15.21], [-0.0, 2.77, 15.21], [-2.77, 5.55, 15.21], [-2.77, 2.77, 15.21], [1.42, 4.13, 16.57], [-1.42, 6.96, 16.57], [1.42, 9.68, 16.57], [-1.42, 1.42, 16.57], [2.77, 2.77, 17.98], [-2.77, 2.77, 17.98], [4.13, 4.13, 19.4], [-4.13, 6.96, 19.4], [-1.42, 4.13, 19.4], [1.42, 6.96, 19.4], [-0.0, 8.32, 20.76], [2.77, 5.55, 20.76], [2.77, 2.77, 20.76], [-0.0, 2.77, 20.76], [-2.77, 5.55, 20.76], [-2.77, 2.77, 20.76], [1.42, 4.13, 22.12], [-1.42, 6.96, 22.12], [1.42, 9.68, 22.12], [-1.42, 1.42, 22.12], [2.79, 2.79, 23.54], [2.77, 8.31, 23.53], [4.13, 4.14, 24.98], [1.39, 1.43, 24.92], [-1.43, 4.13, 24.93], [1.43, 6.93, 24.94], [-0.02, 8.25, 26.29], [2.75, 5.55, 26.38], [-2.78, 8.3, 26.3], [0.0, 2.79, 26.31], [-2.8, 5.55, 26.26], [2.75, 8.33, 26.28], [1.46, 4.05, 27.69], [-1.47, 6.95, 27.62], [1.38, 9.67, 27.59], [-1.45, 1.5, 27.69], [-2.27, 3.4, 29.04], [1.1, 6.43, 48.82], [-1.67, 6.42, 48.83], [-1.67, 6.43, 46.94], [-3.06, 7.81, 46.88], [-0.28, 7.81, 46.88], [1.1, 6.42, 44.82], [-1.67, 6.43, 44.79], [-1.7, 6.39, 42.91], [-3.03, 7.85, 42.75], [-0.25, 7.84, 42.75], [1.1, 6.42, 40.78], [-1.66, 6.44, 40.63], [-1.7, 6.39, 38.79], [-3.03, 7.85, 38.64], [-0.25, 7.84, 38.64], [1.1, 6.42, 36.66], [-1.66, 6.44, 36.51], [-1.71, 6.42, 34.65], [-3.02, 7.81, 34.54], [-0.24, 7.82, 34.52], [1.1, 6.43, 32.51], [-1.65, 6.39, 32.44], [-1.72, 6.46, 30.59], [-3.0, 7.74, 30.51], [-0.23, 7.87, 30.49], [-1.67, 9.2, 48.82], [1.11, 3.65, 48.83], [1.11, 3.65, 46.94], [-0.28, 5.04, 46.88], [2.49, 5.04, 46.88], [-1.67, 9.19, 44.82], [1.11, 3.66, 44.79], [1.08, 3.62, 42.91], [-0.25, 5.08, 42.75], [2.52, 5.07, 42.75], [-1.68, 9.2, 40.78], [1.11, 3.66, 40.63], [1.08, 3.62, 38.79], [-0.25, 5.08, 38.64], [2.52, 5.07, 38.64], [-1.68, 9.2, 36.66], [1.11, 3.66, 36.51], [1.06, 3.66, 34.64], [-0.25, 5.04, 34.55], [2.52, 5.05, 34.54], [-1.7, 9.18, 32.54], [1.12, 3.67, 32.49], [1.03, 3.68, 30.61], [-0.14, 5.08, 30.44], [2.63, 5.03, 30.51], [-1.67, 3.65, 48.82], [1.11, 9.2, 48.83], [1.11, 9.2, 46.94], [-0.28, 10.58, 46.88], [-3.05, 5.04, 46.88], [-1.67, 3.65, 44.82], [1.11, 9.2, 44.79], [1.08, 9.16, 42.91], [-0.25, 10.62, 42.75], [-3.02, 5.07, 42.75], [-1.68, 3.65, 40.78], [1.11, 9.21, 40.63], [1.08, 9.16, 38.79], [-0.25, 10.62, 38.64], [-3.02, 5.07, 38.64], [-1.68, 3.65, 36.66], [1.11, 9.21, 36.51], [1.06, 9.2, 34.65], [-0.25, 10.58, 34.55], [-3.02, 5.05, 34.54], [-1.67, 3.66, 32.52], [1.14, 9.24, 32.47], [0.99, 9.2, 30.63], [-0.16, 10.64, 30.48], [-2.83, 4.93, 30.27], [-4.44, 6.43, 48.82], [3.88, 6.42, 48.83], [3.88, 6.43, 46.94], [2.49, 7.81, 46.88], [-0.28, 2.26, 46.88], [-4.45, 6.42, 44.82], [3.88, 6.43, 44.79], [3.85, 6.39, 42.91], [2.52, 7.85, 42.75], [-0.25, 2.3, 42.75], [-4.45, 6.42, 40.78], [3.88, 6.44, 40.63], [3.85, 6.39, 38.79], [2.52, 7.85, 38.64], [-0.25, 2.3, 38.64], [-4.45, 6.42, 36.66], [3.88, 6.44, 36.51], [3.84, 6.43, 34.65], [2.53, 7.82, 34.53], [-0.24, 2.27, 34.54], [-4.44, 6.45, 32.52], [3.92, 6.42, 32.49], [3.86, 6.36, 30.65], [2.54, 7.79, 30.5], [-0.25, 2.35, 30.46]], "relaxed_positions_A": [[2.76, 2.77, 7.17], [-1.39, 9.7, 8.32], [1.38, 1.38, 8.32], [-1.47, 4.08, 8.27], [1.46, 7.0, 8.26], [0.02, 8.27, 9.66], [2.73, 5.56, 9.66], [-2.78, 8.31, 9.72], [-0.02, 2.81, 9.66], [-2.74, 5.52, 9.65], [2.77, 8.31, 9.63], [1.41, 4.13, 11.03], [-1.42, 6.96, 11.03], [1.41, 9.67, 11.01], [4.13, 6.96, 11.01], [2.77, 2.77, 12.44], [-2.77, 2.77, 12.44], [4.13, 4.13, 13.85], [-4.13, 6.96, 13.85], [-1.42, 4.13, 13.85], [1.42, 6.96, 13.85], [-0.0, 8.32, 15.21], [2.77, 5.55, 15.21], [2.77, 2.77, 15.21], [-0.0, 2.77, 15.21], [-2.77, 5.55, 15.21], [-2.77, 2.77, 15.21], [1.42, 4.13, 16.57], [-1.42, 6.96, 16.57], [1.42, 9.68, 16.57], [-1.42, 1.42, 16.57], [2.77, 2.77, 17.98], [-2.77, 2.77, 17.98], [4.13, 4.13, 19.4], [-4.13, 6.96, 19.4], [-1.42, 4.13, 19.4], [1.42, 6.96, 19.4], [-0.0, 8.32, 20.76], [2.77, 5.55, 20.76], [2.77, 2.77, 20.76], [-0.0, 2.77, 20.76], [-2.77, 5.55, 20.76], [-2.77, 2.77, 20.76], [1.42, 4.13, 22.12], [-1.42, 6.96, 22.12], [1.42, 9.68, 22.12], [-1.42, 1.42, 22.12], [2.78, 2.78, 23.54], [2.77, 8.32, 23.5], [4.13, 4.13, 24.97], [1.42, 1.42, 24.96], [-1.4, 4.14, 24.9], [1.41, 6.95, 24.91], [-0.02, 8.26, 26.3], [2.72, 5.52, 26.31], [-2.77, 8.32, 26.34], [0.03, 2.83, 26.3], [-2.71, 5.57, 26.29], [2.78, 8.32, 26.22], [1.46, 4.09, 27.71], [-1.44, 6.99, 27.71], [1.4, 9.7, 27.57], [-1.39, 1.4, 27.58], [-2.75, 2.8, 28.78], [1.27, 6.83, 48.77], [-1.47, 6.87, 48.8], [-1.47, 6.86, 46.81], [-2.86, 8.25, 46.86], [-0.08, 8.26, 46.85], [1.29, 6.85, 44.77], [-1.47, 6.87, 44.86], [-1.48, 6.86, 42.68], [-2.86, 8.26, 42.79], [-0.08, 8.26, 42.76], [1.3, 6.86, 40.72], [-1.47, 6.87, 40.79], [-1.48, 6.86, 38.58], [-2.85, 8.26, 38.71], [-0.08, 8.26, 38.68], [1.3, 6.87, 36.64], [-1.47, 6.87, 36.7], [-1.51, 6.86, 34.54], [-2.84, 8.25, 34.63], [-0.07, 8.25, 34.62], [1.3, 6.88, 32.52], [-1.45, 6.86, 32.61], [-1.59, 6.88, 30.6], [-2.79, 8.25, 30.63], [-0.02, 8.3, 30.57], [-1.51, 9.6, 48.77], [1.3, 4.09, 48.8], [1.3, 4.09, 46.81], [-0.08, 5.48, 46.86], [2.7, 5.49, 46.85], [-1.48, 9.63, 44.77], [1.3, 4.09, 44.86], [1.3, 4.09, 42.67], [-0.08, 5.48, 42.79], [2.7, 5.49, 42.76], [-1.48, 9.64, 40.72], [1.3, 4.1, 40.8], [1.29, 4.09, 38.58], [-0.08, 5.48, 38.71], [2.69, 5.48, 38.68], [-1.47, 9.64, 36.64], [1.31, 4.1, 36.7], [1.26, 4.1, 34.54], [-0.06, 5.48, 34.64], [2.7, 5.48, 34.62], [-1.49, 9.63, 32.56], [1.31, 4.11, 32.61], [1.19, 4.1, 30.6], [-0.01, 5.48, 30.57], [2.76, 5.51, 30.58], [-1.44, 4.13, 48.77], [1.3, 9.64, 48.8], [1.3, 9.64, 46.94], [-0.08, 11.03, 46.85], [-2.87, 5.47, 46.85], [-1.46, 4.1, 44.77], [1.3, 9.64, 44.73], [1.3, 9.63, 42.85], [-0.08, 11.03, 42.73], [-2.86, 5.48, 42.76], [-1.47, 4.09, 40.71], [1.3, 9.64, 40.64], [1.29, 9.63, 38.77], [-0.08, 11.03, 38.65], [-2.85, 5.49, 38.68], [-1.49, 4.08, 36.64], [1.31, 9.64, 36.58], [1.27, 9.63, 34.69], [-0.07, 11.03, 34.6], [-2.83, 5.5, 34.62], [-1.5, 4.09, 32.52], [1.3, 9.66, 32.55], [1.2, 9.64, 30.7], [-0.03, 11.06, 30.56], [-2.79, 5.52, 30.56], [-4.21, 6.9, 48.77], [4.08, 6.87, 48.8], [4.07, 6.86, 46.94], [2.69, 8.25, 46.85], [-0.09, 2.7, 46.85], [-4.23, 6.88, 44.77], [4.08, 6.87, 44.73], [4.07, 6.86, 42.85], [2.69, 8.26, 42.73], [-0.08, 2.71, 42.76], [-4.25, 6.87, 40.71], [4.08, 6.87, 40.64], [4.06, 6.86, 38.77], [2.69, 8.26, 38.65], [-0.07, 2.72, 38.68], [-4.26, 6.86, 36.64], [4.08, 6.87, 36.58], [4.04, 6.85, 34.69], [2.7, 8.26, 34.58], [-0.06, 2.73, 34.62], [-4.26, 6.87, 32.55], [4.1, 6.86, 32.55], [4.08, 6.75, 30.7], [2.74, 8.29, 30.61], [-0.02, 2.75, 30.57]], "largest_force_eV_per_A": 0.011}, "notes_on_the_results": {"warnings": ["Cu₃VSe₄'s bare levels, and so the dipole, are those of its partly filled plane, and may be far from a real surface's. So may the line-up, where the crystals hardly bond.", "The film is thin, and has vacuum above it, so one under an electrode could keep more polarisation. Where the cell is wide enough, it may have lost its field by splitting into columns that are polarised in opposite directions, in a pattern that depends on the cell and can differ between the joined cell and the film alone. The comparison with measurements had nearly rigid films, and doesn't test a freed one.", "The pairs of endings were ranked with nearly rigid films, and another could come first if its film were freed too. The standard errors don't allow for that, or for a tie.", "Only the first pair of endings had its film freed, so the others' values aren't given."], "why_null": "Values of bare_ionisation_energy_eV, bare_electron_affinity_eV, work_of_separation_J_per_m2, interface_dipole_eV and other_endings that aren't known to be sound are left out."}, "run_times": ["structure search with the learned potential PET-MAD and D3 (164 atoms): 370 s on 16 vCPUs (AMD EPYC).", "r²SCAN+rVV10 potentials and edges of a bulk crystal in our DFT code, 2 runs (5 to 8 atoms): 6 to 7 s each on 16 vCPUs (Intel Xeon).", "HSE06 band edges of a bulk crystal in our DFT code, 2 runs (5 to 8 atoms): 11 to 14 s each on 16 vCPUs (Intel Xeon).", "r²SCAN+rVV10 relaxation of a slab in our DFT code, 3 runs (100 to 164 atoms): 671 to 4,951 s each on 16 vCPUs (AMD EPYC, Intel Xeon).", "r²SCAN+rVV10 single point of a slab in our DFT code, 2 runs (100 to 164 atoms): 733 to 10,048 s each on 16 vCPUs (AMD EPYC, Intel Xeon).", "r²SCAN+rVV10 relaxation of a slab in our DFT code, 3 runs (64 to 164 atoms): 86 to 410 s each on 16 vCPUs (AMD EPYC, Intel Xeon).", "r²SCAN+rVV10 single point of a slab in our DFT code, 3 runs (64 to 164 atoms): 75 to 410 s each on 16 vCPUs (AMD EPYC).", "r²SCAN+rVV10 single point of a slab in our DFT code, 2 runs (164 atoms): 294 to 968 s each on 32 vCPUs (AMD EPYC, Intel Xeon).", "r²SCAN+rVV10 single point of a slab in our DFT code, 3 runs (64 to 100 atoms): 128 to 254 s each on 16 vCPUs (Intel Xeon).", "potentials and band edges of a bulk crystal in our DFT code, in r²SCAN+rVV10, 2 runs (5 to 8 atoms): 5 to 9 s each on 16 vCPUs (AMD EPYC).", "r²SCAN+rVV10 relaxation of a slab in our DFT code, by its own optimiser (164 atoms): 1,721 s on 32 vCPUs (Intel Xeon).", "r²SCAN+rVV10 relaxation of a slab in our DFT code, by its own optimiser (100 atoms): 416 s on 16 vCPUs (AMD EPYC).", "HSE06 band edges of Cu₃VSe₄, at listed points and over the zone, in our DFT code (8 atoms): 19 s on 16 vCPUs (AMD EPYC).", "HSE06 band edges of BaTiO₃, at listed points and over the zone, in our DFT code (5 atoms): 11 s on 16 vCPUs (AMD EPYC)."]}